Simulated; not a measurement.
{"formula": "Ba2PdH6", "space_group": "Cmce", "property": "orbital make-up of the electronic states", "method": {"name": "r²SCAN, with Löwdin's projections of the states", "program": "our DFT code", "known_error": "In our tests on 61 crystals, our DFT code and VASP agreed within 0.05 eV on a centre and 1 point on a share nine times in ten, but another choice of orbitals often changes a share by 10 to 60% of itself, and typically moves a centre by 0.1 eV, or by 0.3 for an early metal's d and 0.7 for a metal's p."}, "notes": ["Our DFT code projects the states on free atoms' orbitals, made orthogonal by Löwdin's method, and our own script averages over energy, so counts and shares are approximate.", "A shell's centre is the mean energy of the middle 80% of its filled states, over all its element's atoms, and its marks are the means around their 10% and 90% points. Its count includes its share of the bonds, so a formally empty shell has one too.", "Energies are from the valence-band top, and states are counted down to −12 eV, or −17 for Ba 5p. A shell may have gaps between its marks, so its centre is a mean and needn't be a level. Weight in a distant band can pull a mark far out, and the centre too.", "The shares of the highest filled and the lowest empty state are means over any states that are degenerate with them. Those within 0.3 eV can differ, since a flatter band nearby can outweigh that state.", "The rest of the states lies in shells that aren't named, such as most elements' outer s, or in no orbital, as between the atoms. Most metals' empty p shells aren't projected on, so their neighbours' counts and shares take in part of that weight.", "The empty d shell of Ba is projected on for the shares, and not for the counts.", "The d shell of Ba is wide enough to take in part of the neighbours' states, so its weight in the filled states can be too high.", "These states are calculated without spin–orbit coupling, which would split Ba 5p.", "The remaining notes are on the crystal's structure and ground state.", "The gap in r²SCAN is typically 20 to 30% too narrow, by our tests."], "structure": {"cell": {"a": 14.698, "b": 5.941, "c": 5.941}, "sites": [["Ba", "8d", 0.3573, 0, 0], ["Pd", "4a", 0, 0, 0], ["H", "8d", 0.1127, 0, 0], ["H", "8e", 0.25, 0.2497, 0.25], ["H", "8f", 0, 0.199, 0.801]], "relaxed_in": "r²SCAN", "starting_structure": "a guess, made by putting other elements into another crystal's structure, and relaxing or resizing it with learned potentials"}, "values": {"filled_shells": {"Ba 5p": {"electrons_per_atom": 6.0, "centre_eV": -12.03, "lower_mark_eV": -12.4, "upper_mark_eV": -11.5}, "Pd 4d": {"electrons_per_atom": 9.3, "centre_eV": -2.45, "lower_mark_eV": -5.2, "upper_mark_eV": -1.1}, "H 1s": {"electrons_per_atom": 1.4, "centre_eV": -2.29, "lower_mark_eV": -5.3, "upper_mark_eV": -0.9}}, "shares_within_0.3_eV_of_the_valence_band_top_percent": {"Pd 4d": 48, "H 1s": 31, "Ba 5d": 13, "the rest": 8}, "shares_within_0.3_eV_of_the_conduction_band_bottom_percent": {"Ba 5d": 52, "H 1s": 20, "Pd 4d": 19, "the rest": 8}, "shares_of_the_highest_filled_state_percent": {"Pd 4d": 47, "H 1s": 32, "Ba 5d": 13, "the rest": 8}, "shares_of_the_lowest_empty_state_percent": {"Ba 5d": 54, "Pd 4d": 19, "H 1s": 18, "the rest": 9}}, "ground_state": {"method": "r²SCAN", "program": "our DFT code", "energy_above_hull_meV_per_atom": 0, "magnetic_order": "none"}, "notes_on_the_results": {"notes": ["The highest energy at which Ba 5p holds most of the states is −11.70 eV, and the next band begins 5.70 eV above that."]}, "run_times": {"this_property": ["Our DFT code, r²SCAN single point with density of states, 2 runs (18 atoms, 5×5×5 k-mesh, 10×10×10 k-mesh for the density of states): 41 to 50 s each on 16 vCPUs (Intel Xeon).", "Of these, the runs added for the analysis of the shells (methods run: r²SCAN) used 11 vCPU-minutes.", "Of these, the runs added for the analysis of the band edges (methods run: r²SCAN) used 13 vCPU-minutes.", "A calculation may also rest on runs that weren't added for it."]}}